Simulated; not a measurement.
{"formula": "Y3IrGa5", "space_group": "P-62m", "property": "Bader charges", "method": {"name": "r²SCAN, with Bader's analysis of the density", "program": "our DFT code", "known_error": "In our tests on over 100 crystals, our DFT code's and VASP's mean charges of an element differed by 0.01 e in the median, and by about 0.3 e at most, in perchlorates, where our DFT code's match a calculation with all the electrons."}, "notes": ["Sites are numbered by element in the order of the structure's list, and are given only where an element's atoms differ by 0.05 e or more.", "A Bader charge is not an oxidation state: in a salt it's usually smaller, and in an alloy it also counts how the atoms share the space.", "Our own script averages the atoms' charges, and gives any maximum of the density on a bond between two like atoms of a non-metal or metalloid to those atoms.", "Electrons between the atoms, as in an electride, count as an atom's unless the density has a maximum there.", "The values leave out spin–orbit coupling."], "structure": {"cell": {"a": 6.921, "c": 4.271}, "sites": [["Y", "3f", 0.4132, 0, 0], ["Ir", "1a", 0, 0, 0], ["Ga", "2d", "1/3", "2/3", 0.5], ["Ga", "3g", 0.766, 0, 0.5]], "relaxed_in": "r²SCAN", "starting_structure": "a guess, made by putting other elements into another crystal's structure, and relaxing or resizing it with learned potentials"}, "values": {"mean_charges_e": {"Y": 1.62, "Ir": -1.74, "Ga": -0.62}, "charges_of_unlike_sites_e": {"Ga1": -1.34, "Ga2": -0.14}, "mean_basin_volumes_Å3": {"Y": 15.8, "Ir": 25.5, "Ga": 20.9}}, "ground_state": {"method": "r²SCAN", "program": "our DFT code", "energy_above_hull_meV_per_atom": 0, "magnetic_order": "none"}, "run_times": {"this_property": ["Our DFT code, r²SCAN single point with Bader charges (9 atoms, 588 k-points): 35 s on 4 vCPUs (AMD EPYC)."]}}